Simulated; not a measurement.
{"formula": "AgRe2O2F6", "space_group": "C2/m", "property": "magnetic ground state among collinear orders", "method": {"name": "r²SCAN", "program": "dft", "known_error": "On oxides and halides that come out as metals without a U in our tests, it told rightly whether a magnet has a net moment or is an antiferromagnet in 25 of 44, and gave moments to 32 of 38 that have no magnetic order. Its competing phases and elements may have used any of our builds. Put on one zero, their energies agreed within 0.13 meV per atom in nine of ten, but about one magnetic run in fifty ended in another state."}, "notes": ["The values leave out spin–orbit coupling."], "structure": {"cell": {"a": 11.48, "b": 3.714, "c": 9.212, "beta": 126.8}, "sites": [["Ag", "2a", 0, 0, 0], ["Re", "4i", 0.4424, 0, 0.3324], ["O", "4i", 0.0586, 0, 0.6725], ["F", "4i", 0.2456, 0, 0.119], ["F", "4i", 0.3404, 0, 0.4538], ["F", "4i", 0.4803, 0, 0.8053]], "relaxed_in": "r²SCAN", "starting_structure": "a guess, made by putting other elements into another crystal's structure, and relaxing or resizing it with learned potentials"}, "values": {"magnetic_order": "none", "kind_of_order_is_decided_in_this_method": true, "net_moment_μB_per_formula_unit": 0.0}, "ground_state": {"method": "r²SCAN", "program": "dft", "energy_above_hull_meV_per_atom": 23}, "notes_on_the_results": {"notes": ["Weak moments appear on a coarse mesh of k-points, but the finest leaves only a net 0.10 μB in its cell of 11 atoms, which counts as a trace."]}}